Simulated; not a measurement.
{"property": "nucleation of a metal on a surface: a small cluster, flat against heaped", "metal": "W", "atoms": 2, "substrate": "θ-TaN(0001), with a full layer of NH in the places of the next N", "series": ["W clusters on θ-TaN(0001), with a full layer of NH in the places of the next N, by the number of atoms", "Clusters of 2 atoms on θ-TaN(0001), with a full layer of NH in the places of the next N, by the metal", "Clusters of 2 W atoms, by the substrate"], "slab": "The slab was cut from the bulk crystal, with 7 atomic layers, and Ta outermost on both sides before its top was covered. The lowest 3 are held at the bulk's places. Its cell has 108 atoms. θ-TaN has the structure of WC, and isn't the usual hexagonal phase, ε. Barrier films are mostly cubic or amorphous. The full, ordered layer is an idealised ending.", "method": "Plane-wave PAW DFT, with a dipole correction, a 3×3 k-mesh and 0.15 eV of Gaussian smearing, from which the energies are extrapolated to none. PBEsol (cutoff 510 eV) chose the structures. r²SCAN+rVV10 (510 eV) and RPBE (510 eV) relaxed those again wherever they give a value, with no wider search. All are on r²SCAN+rVV10's lattice. In the DFT code each final energy had a search for lower electronic states with collinear spins, which doesn't try every magnetic order. There is no spin–orbit, zero-point or thermal term, and no vibrations were calculated. The free atom is in each method's lowest state, which needn't be the real atom's.", "search": "The learned potentials PET-MAD-S v1.6.0 and PET-OMat-S v1.0.0 (with D3) and a third one relaxed 422 random, grown and altered starts, some of them as deep as the lone adatom, and any that split or came within 4.3 Å of its periodic image was dropped. PBEsol at 450 eV on a 2×2 k-mesh shifted off Γ began to relax 23 of their low structures, and went on with 13, of which 6 had the full settings. A potential also chose some of the relaxations' steps, but every structure here ends on DFT's own forces (at most 0.06 eV/Å, or 0.08 in the other relaxed methods).", "definitions": "A cluster is heaped if an atom sits on top of others, or stands over 1.2 Å above one and clearly further from the slab, so an upright one counts. Any other is called flat, and can be tilted, puckered or even three-dimensional. Either may be a saddle. One under which a bond of the slab has parted counts apart, as reacted. Reactions, alloying and defects weren't searched for. But for their difference, the energies are of the lower of flat and heaped, and a positive binding is a gain.", "known_errors": "This method missed our own marks against measurements. In r²SCAN+rVV10, dimers' binding on metals had a median error of 47% (0.09 eV; always guessing the measured median gives 34%), too strong in 6 of 14, with the right sign in 10 of 11 changes over 0.1 eV. Lone atoms' binding, nearly all on metals, had a median error of 26% (0.53 eV; always guessing the measured median gives 15%), too strong in 21 of 26, with the right sign in 48 of 62 changes over 0.1 eV. Whether the flat cluster of six is the lower gave the observed wetting in 50 of 59 pairs, and wrongly said 'wets' in 9 and 'does not wet' in 0, while guessing that metals alone are wetted gets 50. No nitride, silica or passivated face was among these. A search of twice the effort from another seed, on 25 random pairs of this sort, ended over 0.1 eV lower for 8 of 129 structures and as much higher for 1 (by at most 1.2 eV, or 11% of that one's binding against free atoms). It found 6 forms that the first hadn't, and missed 3. With a denser mesh (and a metal one layer thicker) or a wider sheet, the binding per atom of 12 clusters of four against free atoms moved by at most 0.09 eV (2%). Heaped less flat moved by at most 0.11 eV (10% of its mean size), but for one case whose new search missed the lowest heap, by 2.0 eV.", "doubts": ["Some of these results are doubtful; see the notes after them."], "energies_eV": {"heaped less flat, for the whole cluster (positive if flat is lower)": {"PBEsol": 0.88, "r²SCAN+rVV10": 0.53, "RPBE": -0.07}, "binding per atom, against lone adatoms": {"PBEsol": 0.33, "r²SCAN+rVV10": 0.2, "RPBE": 0.25}, "binding of the last atom, against a lone adatom": {"PBEsol": 0.66, "r²SCAN+rVV10": 0.4, "RPBE": 0.51}, "energy per atom over the bulk metal": {"PBEsol": 3.73, "r²SCAN+rVV10": 3.79, "RPBE": 3.83}, "binding per atom, against free atoms": {"PBEsol": 5.42, "r²SCAN+rVV10": 4.56, "RPBE": 3.83}}, "agreement_on_the_sign": {"heaped less flat, for the whole cluster (positive if flat is lower)": "the methods disagree", "binding per atom, against lone adatoms": "all 3 methods agree"}, "reacted_over_the_lowest_intact_in_PBEsol_eV": -4.91, "structures_in_PBEsol": {"surface_cell_ang": [[10.15, 0.0], [-5.07, 8.79]], "flat": {"shape": "a line", "raised_atoms": 0, "distances_between_neighbours_ang": [2.46], "each_atom's_nearest_in_the_slab_ang": ["N 1.94, N 2.04, N 2.16", "N 1.94, N 2.04, N 2.16"], "heights_over_the_clean_slab's_highest_atom_but_H_ang": [1.06, 1.06], "largest_move_of_a_slab_atom_but_H_ang": 0.78, "bader_charge_e": 1.56, "atoms'_Hirshfeld_moments_muB": [0.5, 0.5], "moment_of_the_cell_muB": 1.4, "work_function_eV": 3.25, "binding_within_the_cluster_lifted_off_and_frozen_eV": 4.02, "binding_of_that_frozen_cluster_to_the_slab_eV": 6.81, "distance_to_its_periodic_image_ang": 8.1, "atoms_from_its_middle_ang": ["W -1.07 -0.61 0.00", "W 1.07 0.61 0.00"], "nearest_slab_atoms_ang": ["N -2.16 0.71 -0.90", "N 0.47 2.23 -0.90", "N 0.77 -1.33 -0.54", "N 3.03 0.64 -0.91", "N -2.07 -2.30 -0.91", "H 0.17 2.85 -0.11", "H -2.56 1.28 -0.12", "H -2.44 -2.75 -0.06", "H 3.61 0.74 -0.06", "H 1.20 -2.07 0.03", "Ta -0.42 0.73 -2.31", "Ta 2.19 -0.86 -2.22", "Ta -0.35 -2.32 -2.22", "Ta 2.18 2.12 -2.26", "Ta -2.93 -0.82 -2.26"]}, "heaped": {"shape": "a line", "raised_atoms": 1, "distances_between_neighbours_ang": [2.27], "each_atom's_nearest_in_the_slab_ang": ["N 1.99, N 1.99, N 1.99", "H 3.64"], "heights_over_the_clean_slab's_highest_atom_but_H_ang": [1.13, 3.4], "largest_move_of_a_slab_atom_but_H_ang": 0.16, "bader_charge_e": 0.89, "atoms'_Hirshfeld_moments_muB": [0.0, 2.6], "moment_of_the_cell_muB": 2.8, "work_function_eV": 3.4, "binding_within_the_cluster_lifted_off_and_frozen_eV": 4.78, "binding_of_that_frozen_cluster_to_the_slab_eV": 5.17, "distance_to_its_periodic_image_ang": 10.1, "atoms_from_its_middle_ang": ["W 0.00 0.00 -1.14", "W 0.00 0.00 1.14"], "nearest_slab_atoms_ang": ["N 1.73 0.00 -2.11", "N -0.87 1.50 -2.11", "N -0.87 -1.50 -2.11", "H -1.27 -2.21 -1.46", "H -1.27 2.21 -1.46", "H 2.55 0.00 -1.46", "Ta -1.72 0.00 -3.48", "Ta 0.86 1.49 -3.48", "Ta 0.86 -1.49 -3.48", "H 1.69 2.92 -1.23", "H 1.69 -2.92 -1.23", "H -3.37 0.00 -1.23"]}, "reacted": {"shape": "a line", "distances_between_neighbours_ang": [2.62], "each_atom's_nearest_in_the_slab_ang": ["H 1.77, N 1.85, H 1.89, N 2.03, N 2.12", "H 1.77, N 1.85, H 1.89, N 2.03, N 2.12"], "heights_over_the_clean_slab's_highest_atom_but_H_ang": [1.16, 1.16], "slab_bonds_parted": {"H–N": 3}, "largest_move_of_a_slab_atom_but_H_ang": 0.18, "bader_charge_e": 3.37, "atoms'_Hirshfeld_moments_muB": [0.0, 0.0], "moment_of_the_cell_muB": 0.0, "work_function_eV": 3.84, "distance_to_its_periodic_image_ang": 8.0, "atoms_from_its_middle_ang": ["W 1.14 -0.66 0.00", "W -1.14 0.66 0.00"], "nearest_slab_atoms_ang": ["H -1.97 1.30 1.43", "H 2.11 -1.04 1.43", "N -2.00 -0.59 -1.06", "N 0.49 -2.02 -1.06", "H -0.26 -0.46 1.25", "N 0.55 0.95 -1.09", "N 3.00 -0.52 -1.01", "N -1.95 2.34 -1.01", "H 3.71 -0.65 -0.27", "H -2.42 2.89 -0.27", "Ta -0.29 -0.50 -2.46", "Ta 2.25 -1.98 -2.38", "Ta -2.84 0.96 -2.38", "Ta 2.26 0.98 -2.38", "Ta -0.28 2.45 -2.38", "H -4.47 0.96 -0.12", "H 3.07 -3.40 -0.12"]}}, "lone_adatom": {"binding_against_the_free_atom_eV": {"PBEsol": 5.09, "r²SCAN+rVV10": 4.36, "RPBE": 3.58}, "in_PBEsol": {"each_atom's_nearest_in_the_slab_ang": ["N 1.88, N 1.95, N 2.01"], "heights_over_the_clean_slab's_highest_atom_but_H_ang": [0.93], "largest_move_of_a_slab_atom_but_H_ang": 0.54, "bader_charge_e": 0.99, "atoms'_Hirshfeld_moments_muB": [0.6], "moment_of_the_cell_muB": 0.7, "work_function_eV": 2.93}}, "free_atom's_unpaired_electrons": {"PBEsol": 6.0, "r²SCAN+rVV10": 6.0, "RPBE": 6.0}, "bulk_metal_cohesive_energy_eV": {"PBEsol": 9.14, "r²SCAN+rVV10": 8.35, "RPBE": 7.66}, "clean_slab_in_PBEsol": {"work_function_eV": 2.85}, "notes_on_the_results": {"doubts": ["With 1 and 2 W a reacted structure lies lower in PBEsol, so the intact ones that the energies use are only metastable.", "The program questioned the state or energy of the clean slab in r²SCAN+rVV10 (lower_energy_magnetic_state).", "The clean slab is magnetic in r²SCAN+rVV10, which may be an artefact, and the energies there include whatever of that magnetism the metal quenches."]}, "run_times": ["relaxations with a learned potential, and not DFT, 6 runs (109 to 110 atoms): 1 to 13 s each on one shared H100.", "search for a cluster's structures on the learned potential PET-MAD-S v1.6.0, 2 runs (109 to 110 atoms): 458 to 811 s each on 8 vCPUs (Intel Xeon).", "search for a cluster's structures on the learned potential PET-OMat-S v1.0.0, 2 runs (109 to 110 atoms): 227 to 543 s each on 8 vCPUs (AMD EPYC, Intel Xeon).", "PBEsol points of a first look at a cluster, in the DFT code, 5 runs (109 to 110 atoms): 129 to 179 s each on 16 vCPUs (AMD EPYC).", "PBEsol points of a first look at a cluster (first steps chosen on PET-MAD-S v1.6.0, corrected to them), in the DFT code, 9 runs (109 to 110 atoms): 152 to 347 s each on 16 vCPUs (AMD EPYC, Intel Xeon).", "PBEsol points of a first look at a cluster (first steps chosen on PET-OMat-S v1.0.0, corrected to them), in the DFT code, 11 runs (109 to 110 atoms): 148 to 358 s each on 16 vCPUs (AMD EPYC, Intel Xeon).", "PBEsol points that relax a cluster (first steps chosen on PET-OMat-S v1.0.0, corrected to them), in the DFT code, 4 runs (110 atoms): 480 to 1,162 s each on 16 vCPUs (AMD EPYC).", "PBEsol points that relax a cluster (first steps chosen on PET-MAD-S v1.6.0, corrected to them), in the DFT code, 2 runs (110 atoms): 200 to 341 s each on 16 vCPUs (AMD EPYC).", "PBEsol points that relax a cluster, with the search for lower states (first steps chosen on PET-OMat-S v1.0.0, corrected to them), in the DFT code, 2 runs (109 to 110 atoms): 585 to 726 s each on 32 vCPUs (AMD EPYC, Intel Xeon).", "PBEsol points that relax a cluster, with the search for lower states (first steps chosen on PET-MAD-S v1.6.0, corrected to them), in the DFT code, 4 runs (109 to 110 atoms): 381 to 1,017 s each on 32 vCPUs (AMD EPYC, Intel Xeon).", "PBEsol points that relax a cluster, with the search for lower states, in the DFT code, 2 runs (109 to 110 atoms): 568 to 629 s each on 32 vCPUs (AMD EPYC, Intel Xeon).", "search for a cluster's structures at the lone adatom's depth, on the learned potential PET-MAD-S v1.6.0, 3 runs (110 atoms): 117 to 226 s each on 16 vCPUs (AMD EPYC, Intel Xeon).", "search for a cluster's structures at the lone adatom's depth, on the learned potential PET-OMat-S v1.0.0, 3 runs (110 atoms): 63 to 190 s each on 16 vCPUs (AMD EPYC).", "PBEsol points that relax a cluster (first steps chosen on PET-MAD-S v1.6.0, corrected to them), in the DFT code (110 atoms): 90 s on 8 vCPUs (AMD EPYC).", "PBEsol points of a first look at a cluster (first steps chosen on PET-MAD-S v1.6.0, corrected to them), in the DFT code, 3 runs (110 atoms): 23 to 32 s each on one H100.", "PBEsol points that relax a cluster, with the search for lower states (first steps chosen on PET-MAD-S v1.6.0, corrected to them), in the DFT code (110 atoms): 44 s on one H100.", "PBEsol points that relax a cluster (first steps chosen on PET-MAD-S v1.6.0, corrected to them), in the DFT code (110 atoms): 30 s on one H100.", "r²SCAN+rVV10 points that relax a cluster, with the search for lower states (first steps chosen on PET-OMat-S v1.0.0, corrected to them), in the DFT code (110 atoms): 1,498 s on 32 vCPUs (AMD EPYC).", "RPBE points that relax a cluster, with the search for lower states (first steps chosen on PET-OMat-S v1.0.0, corrected to them), in the DFT code (110 atoms): 789 s on 32 vCPUs (AMD EPYC).", "PBEsol single points of a cluster lifted off its slab, with the search for lower states, in the DFT code, 2 runs (2 atoms): 43 to 114 s each on 8 vCPUs (AMD EPYC).", "r²SCAN+rVV10 points that relax a cluster, with the search for lower states, in the DFT code, 2 runs (109 to 110 atoms): 2,427 to 2,615 s each on 32 vCPUs (AMD EPYC).", "RPBE points that relax a cluster, with the search for lower states, in the DFT code, 2 runs (109 to 110 atoms): 577 to 634 s each on 32 vCPUs (AMD EPYC).", "r²SCAN+rVV10 relaxation of a clean slab (108 atoms): 5,467 s on 16 vCPUs (AMD EPYC).", "PBEsol relaxation of a clean slab, 2 runs (108 atoms): 94 to 536 s each on 16 vCPUs (AMD EPYC).", "test of whether clusters break a slab's bonds, on the learned potential PET-MAD-S v1.6.0 (112 atoms): 226 s on 4 vCPUs (AMD EPYC).", "test of whether clusters break a slab's bonds, on the learned potential PET-OMat-S v1.0.0 (112 atoms): 168 s on 4 vCPUs (AMD EPYC).", "drawing of a cluster's random starts, 14 runs (109 to 114 atoms): 2 to 3 s each on 4 vCPUs (AMD EPYC).", "RPBE relaxation of a clean slab, 2 runs (108 atoms): 120 to 1,288 s each on 16 vCPUs (AMD EPYC).", "PBEsol single point of a clean slab, with the search for lower states, in the DFT code (108 atoms): 505 s on 16 vCPUs (AMD EPYC).", "PBEsol states of a free atom in the DFT code (1 atoms): 14 s on 8 vCPUs (AMD EPYC).", "PBEsol relaxation of a bulk metal in the DFT code (1 atoms): 8 s on 8 vCPUs (AMD EPYC).", "r²SCAN+rVV10 single point of a clean slab, with the search for lower states, in the DFT code (108 atoms): 3,111 s on 16 vCPUs (AMD EPYC).", "r²SCAN+rVV10 states of a free atom in the DFT code (1 atoms): 32 s on 8 vCPUs (AMD EPYC).", "r²SCAN+rVV10 relaxation of a bulk metal in the DFT code (1 atoms): 8 s on 8 vCPUs (AMD EPYC).", "RPBE single point of a clean slab, with the search for lower states, in the DFT code (108 atoms): 939 s on 16 vCPUs (AMD EPYC).", "RPBE states of a free atom in the DFT code (1 atoms): 16 s on 8 vCPUs (AMD EPYC).", "RPBE relaxation of a bulk metal in the DFT code (1 atoms): 8 s on 8 vCPUs (AMD EPYC)."]}